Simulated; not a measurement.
{"title": "Electromigration barriers: the Ca vacancy in CaSi2", "crystal": {"formula": "CaSi2", "structure": "space group R-3m", "space group": "R-3m (166)", "r²SCAN conventional cell's edges in Å, and its angles": [3.869, 3.869, 30.319, 90.0, 90.0, 120.0]}, "method": "Plane-wave PAW DFT in our DFT code, in a periodic cell of 96 sites, at the perfect crystal's lattice at 0 K, with no spin–orbit coupling or zero-point energy. The learned potential PET-MAD proposed the starting structures, and gives none of the values. Structures and vibrations are r²SCAN's, without spin, with 0.25 eV of Gaussian smearing and k-points about 0.23 Å⁻¹ apart. Energies are single points on an interpolated mesh that is three times as fine, extrapolated from 0.15 eV of smearing to none, each with a search for lower electronic and magnetic states at 0.41 Å⁻¹. PBEsol and RPBE take those structures, scaled to their own volumes of the crystal. The smooth cutoff's middle is 360 eV in r²SCAN and 360 eV in the others. Each energy is corrected to zero pressure, by r²SCAN's stress and bulk modulus.", "lab_check": "This method missed its lab check. The main method differed from the measured values of 12 energies of vacancies' formation and migration by 12% on average; 5 elements' activation energies of self-diffusion by 3% on average; 5 elements' diffusion coefficients at high temperatures by a factor of 6.9 on average (all too low); 7 tracers' activation energies in compounds by 27% on average (5 too high); and 4 tracers' diffusion coefficients in compounds by a factor of 110 on average (all too low). Those are in Al, Co, Cu, Mo, MoSi2, Ni2Si, Ni3Al, NiAl, TiAl and W, and we found no firm value for Ru, Rh or Ir. Only the compounds' tracers were outside our limits. Compounds were taken as exactly stoichiometric, though a slight excess of one element can move their energies by more than these misses.", "our_tests": "In r²SCAN, in five or six crystals of high symmetry, cells of over twice the size moved 24 single defects' formation energies by 2% on average (0.13 eV at most), and 10 vacancies' barriers by 2% (0.08 eV). One of those cells' 9 searches for an interstitial missed its lowest form, by 0.2 eV. Denser k-points moved such energies by under 1% on average, and prefactors by up to threefold. A second search, on another potential, repeated 20 of 20 defects' barriers, and VASP's single points differed on 13 by under 1% on average (0.04 eV at most). A search can still miss a lower form or route. ", "about": "As this defect travels it carries 1 Ca atom the other way. A migration barrier is the highest saddle of the lowest route found on which the defect advances without end, over the lowest form that has the same atoms, which needn't lie on that route. How much it carries depends on its number too, so the activation energy adds its formation energy, with atoms taken from or given to the bulk. That is an effective energy at 300 °C, with the chemical potentials that the bulk's single defects set at the exact composition. Rates are from classical harmonic transition-state theory, with the forms in equilibrium with each other, and are poor for barriers under about 0.15 eV. All methods use r²SCAN's vibrations of all the free atoms, in which any mode under 1.0 THz counts as that, but for a saddle's unstable one. Diffusion is that of a walk on the listed hops. A hop with no prefactor of its own takes that of r²SCAN's limiting one, and a form with no vibrations of its own takes the entropy of r²SCAN's lowest. The walk's count of parallel paths can be threefold off. The temperatures stand for a working chip, an accelerated test and the hottest step in making its wiring, at zero pressure. The current's force isn't calculated here. Lengths are in Å, volumes in Å³, charges in e and moments in μB. Directions have three indices. Bader charges are rough, and are left out where the program found their basins unstable.", "search": {"about": "The potential tried hops of near atoms of either element into an empty site, and of two in a chain where one alone fell back. The defect had to stay within about 5 Å across, with at most three further misplaced atoms or empty sites. It sought no saddle over 7 eV. r²SCAN screened the likely hops by single points, and refined the lowest routes by climbing-image elastic bands.", "on the potential": {"forms": 91, "elastic bands": 705}, "in r²SCAN": {"single points": 15, "relaxations": 1, "elastic bands": 3}}, "effective formation energy of its lowest form, eV": {"r²SCAN": 0.99, "PBEsol": 1.04, "RPBE": 0.81, "spread": "0.23 eV, or 24% of their mean size"}, "supercell": [[0.0, -8.9353, 10.1064], [-7.7382, -4.4676, -10.1064], [7.7382, -4.4676, -10.1064]], "perfect crystal, in r²SCAN": {"Si": {"mean Bader charge": -0.68, "mean Bader volume": 25.48}, "Ca": {"mean Bader charge": 1.35, "mean Bader volume": 14.6}}, "forms, with energies over each method's lowest": [{"form": 1, "energy, eV": {"r²SCAN": 0.0, "PBEsol": 0.0, "RPBE": 0.0}, "in r²SCAN": {"parts": [{"part": "Ca vacancy", "neighbours": {"Si": "3 at 2.97, 1 at 3.03, 3 at 3.11, 3 at 3.62"}, "neighbours in the perfect cell": {"Si": "3 at 3.01, 4 at 3.10, 3 at 3.61"}, "neighbours' mean Bader charges": {"Si": -0.54}}], "structure": {"elements, in order": "Si64Ca31", "positions": [[1.9345, -5.5846, -0.4146], [1.9346, -5.5846, -9.6996], [1.9345, -14.5198, -4.5676], [-5.8037, -10.0522, -5.4598], [0.01, -2.2163, -0.4075], [-0.0006, -11.1691, 0.4029], [-0.007, -11.1608, -4.5767], [0.0034, -11.1688, -15.6503], [5.8113, -12.2816, -0.3963], [-1.9534, -7.8293, 0.4328], [-1.94, -7.8215, -4.5927], [-1.9332, -7.8176, -15.6272], [-1.9245, -10.0697, -10.514], [5.804, -5.5842, -9.7035], [-1.9239, -10.0504, 5.5297], [-1.936, -10.0553, -5.544], [3.8893, -8.9353, -0.4074], [3.8688, -8.9358, -9.7035], [-3.8654, -4.4778, -4.5767], [-3.8671, -13.4002, -5.5439], [-3.8792, -6.6839, -10.5139], [3.8696, -11.169, 0.4029], [3.876, -11.1608, -4.5768], [-3.8726, -6.7012, -5.5439], [-5.8036, -12.2497, -0.4303], [1.9345, -7.8245, 0.3892], [1.9345, -7.8182, -4.5765], [1.9345, -7.8198, -15.6223], [1.9345, -10.0611, -10.5027], [-5.8037, -5.5628, -9.6736], [1.9345, -10.046, 5.5137], [1.9345, -10.0538, -5.5208], [0.0316, -13.4212, -10.5368], [-0.0054, -4.4647, 0.3891], [0.0001, -4.4677, -4.5766], [-0.0013, -13.4022, -5.5159], [0.0015, -6.7005, -10.5151], [0.0051, -15.6339, -9.6828], [-0.0053, -6.7045, 5.5246], [-0.0005, -6.7017, -5.5271], [-1.9423, -12.2816, -0.3963], [-1.9156, -12.2969, -9.6736], [5.8091, -7.8215, -4.5927], [-1.936, -3.3499, -5.5208], [-1.9448, -5.6021, -0.4076], [-1.9349, -5.5842, -9.7035], [-1.9452, -14.518, -4.5768], [5.805, -10.0553, -5.5439], [-3.9006, -8.9534, -0.4303], [-3.8639, -8.9322, -9.7173], [3.8689, -4.4677, -4.5765], [3.8704, -13.4022, -5.5159], [3.8676, -6.7006, -10.5151], [-3.8742, -11.1661, 0.4236], [-3.8639, -11.1721, -4.5819], [3.8695, -6.7018, -5.5271], [1.9345, -12.2878, -0.4087], [1.9346, -12.2918, -9.6828], [-5.8037, -7.8124, -4.5818], [1.9345, -3.3502, -5.5271], [-0.0202, -8.9353, -0.4075], [0.0001, -8.9358, -9.7036], [-0.0038, -8.9455, -14.6832], [-0.0021, -8.9326, 4.5625], [1.9345, -14.5198, -7.6642], [0.0422, -11.2343, -12.5475], [0.0045, -11.171, -7.671], [-1.938, -7.8203, -12.5332], [-1.932, -7.8169, -7.6814], [-2.0121, -10.0562, -2.4411], [-1.9384, -10.0552, 2.4355], [-3.9044, -13.3338, -2.4413], [-3.8685, -4.4628, -7.671], [-3.9114, -6.7666, -2.4412], [3.8646, -11.171, -7.671], [1.9345, -7.8335, -12.5345], [1.9345, -7.8207, -7.6725], [1.9346, -10.0483, -2.4268], [1.9345, -10.0552, 2.425], [-0.0131, -13.3953, -2.428], [-0.002, -4.4665, -7.6725], [-0.01, -6.7072, -2.436], [0.013, -6.694, 2.4361], [-1.9312, -3.3527, -2.4269], [5.801, -7.8169, -7.6814], [5.8812, -10.0562, -2.4412], [-1.9306, -14.5228, -7.671], [3.8822, -13.3954, -2.428], [3.8711, -4.4665, -7.6725], [3.879, -6.7072, -2.436], [-3.882, -11.1617, -7.6704], [1.9346, -3.3393, -2.436], [-5.8037, -7.8334, -7.6704], [0.0352, -8.8661, 7.6653], [-0.0006, -8.9304, -17.7774]]}}}], "hops, with energies likewise": [{"hop": 1, "from form": 1, "to form": 1, "moves": ["Ca goes 3.71 Å along about ⟨010⟩, from Ca's site to Ca's site"], "saddle, eV": {"r²SCAN": 1.22, "PBEsol": 1.14, "RPBE": 1.11}, "r²SCAN Vineyard prefactor from form 1, THz": 9.2}, {"hop": 2, "from form": 1, "to form": 1, "moves": ["Ca goes 5.68 Å, from Ca's site to Ca's site"], "saddle, eV": {"r²SCAN": 5.2, "PBEsol": 4.87, "RPBE": 4.64}}, {"hop": 3, "from form": 1, "to form": 1, "moves": ["Ca goes 4.88 Å along about ⟨001⟩, from Ca's site to Ca's site"], "saddle, eV": {"r²SCAN": 5.44, "PBEsol": 5.21, "RPBE": 4.75}, "r²SCAN Vineyard prefactor from form 1, THz": 25.0}], "directions": {"in the basal plane": {"the hops in one period of r²SCAN's route, each in some orientation and sense": [1], "limiting hop": {"r²SCAN": 1, "PBEsol": 1, "RPBE": 1}, "migration barrier, eV": {"r²SCAN": 1.22, "PBEsol": 1.14, "RPBE": 1.11, "spread": "0.11 eV, or 10% of their mean size"}, "activation energy, with its formation, eV": {"r²SCAN": 2.21, "PBEsol": 2.18, "RPBE": 1.92, "spread": "0.29 eV, or 14% of their mean size"}, "r²SCAN migration volume": 4.0, "rates": {"r²SCAN unstable mode, i THz": 2.2, "r²SCAN Vineyard prefactor from form 1, in the fixed cell, THz": 9.2, "prefactor with thermal expansion, as used, THz": 18.0, "log10 of the passages over one such saddle each way, per second, over the number of defects in the lowest form": {"100 °C": {"r²SCAN": -3.2, "PBEsol": -2.2, "RPBE": -1.7, "spread": 1.5}, "300 °C": {"r²SCAN": 2.5, "PBEsol": 3.2, "RPBE": 3.5, "spread": 1.0}, "400 °C": {"r²SCAN": 4.1, "PBEsol": 4.7, "RPBE": 5.0, "spread": 0.9}}}, "log10 of the defect's own diffusion coefficient at 300 °C, in cm²/s": {"r²SCAN": -12.1, "PBEsol": -11.5, "RPBE": -11.1}, "limiting saddle, in r²SCAN": {"moving atoms": [{"element": "Ca", "off the straight line": 0.36, "neighbours": {"Si": "1 at 2.67, 1 at 2.80, 2 at 3.24, 2 at 3.37, 1 at 3.41", "Ca": "1 at 3.32"}, "Bader charge": 1.37, "Bader volume": 16.0}], "structure": {"elements, in order": "Si64Ca31", "positions": [[1.9598, -5.5815, -0.4042], [1.9399, -5.5966, -9.6913], [1.9317, -14.5402, -4.5656], [-5.7817, -9.9921, -5.5073], [0.0152, -2.2135, -0.4042], [-0.0077, -11.1585, 0.4151], [-0.0189, -11.1614, -4.5656], [0.063, -11.1803, -15.6137], [5.7785, -12.334, -0.3512], [-2.0189, -7.8276, 0.3767], [-1.8634, -7.8046, -4.6208], [-1.922, -7.8246, -15.6266], [-1.8784, -10.0946, -10.5366], [5.7794, -5.64, -9.689], [-1.9088, -10.0042, 5.5525], [-1.9389, -10.046, -5.5449], [3.815, -8.9331, -0.3512], [3.8189, -9.0039, -9.7297], [-3.8215, -4.413, -4.6208], [-3.8682, -13.389, -5.5202], [-3.8589, -6.6955, -10.5152], [3.8464, -11.1822, 0.428], [3.8467, -11.1821, -4.5664], [-3.6601, -6.5808, -5.6833], [-5.8123, -12.2163, -0.4301], [1.8744, -7.8116, 0.4174], [1.989, -7.8201, -4.5539], [1.9377, -7.8253, -15.6513], [1.8756, -10.1625, -10.6213], [-5.7889, -5.5382, -9.7068], [1.9426, -10.0344, 5.5455], [1.9243, -10.0539, -5.5091], [-0.1455, -13.487, -10.2539], [0.001, -4.467, 0.3712], [0.0184, -4.457, -4.5733], [-0.0044, -13.4055, -5.5016], [0.0152, -6.7184, -10.5109], [-0.0323, -15.733, -9.5806], [-0.0017, -6.5978, 5.5731], [0.0758, -6.6908, -5.5317], [-1.9416, -12.2644, -0.4045], [-2.034, -12.266, -9.5806], [5.8925, -7.8717, -4.5334], [-1.8874, -3.2904, -5.5317], [-1.9453, -5.5908, -0.42], [-1.9186, -5.5753, -9.7252], [-1.946, -14.5265, -4.562], [5.7748, -10.0689, -5.533], [-3.994, -8.9313, -0.5148], [-3.8215, -8.9457, -9.7069], [3.8885, -4.4695, -4.561], [3.8626, -13.411, -5.509], [3.8437, -6.7558, -10.5174], [-3.8759, -11.1212, 0.3908], [-3.878, -11.1484, -4.5721], [3.9453, -6.7171, -5.4838], [1.9178, -12.2957, -0.3955], [1.8578, -12.3304, -9.6602], [-5.5522, -7.6733, -4.8539], [1.9503, -3.3416, -5.5111], [-0.0596, -8.9302, -0.411], [0.0381, -8.9651, -9.7157], [0.0134, -8.9534, -14.6786], [0.0246, -8.8614, 4.6227], [1.913, -14.5388, -7.6511], [0.7821, -12.9513, -12.8401], [-0.0272, -11.1782, -7.6511], [-1.892, -7.8775, -12.5307], [-1.8567, -7.8241, -7.7308], [-2.028, -10.0357, -2.4492], [-1.9266, -10.0163, 2.4452], [-3.8989, -13.3365, -2.4242], [-3.8351, -4.3973, -7.7308], [-3.8123, -6.6687, -2.5281], [3.8254, -11.1945, -7.6774], [1.902, -7.9076, -12.5556], [1.9696, -7.8295, -7.6613], [1.8925, -10.051, -2.4105], [1.9282, -10.0385, 2.4539], [-0.0203, -13.4146, -2.4196], [0.0121, -4.4607, -7.6728], [0.0282, -6.6926, -2.4318], [-0.0298, -6.6789, 2.4414], [-1.9128, -3.3308, -2.4319], [5.8083, -7.8555, -7.665], [5.6677, -10.1306, -2.3464], [-1.9539, -14.5311, -7.6355], [3.8492, -13.44, -2.4105], [3.8778, -4.4799, -7.6525], [3.9601, -6.7168, -2.4055], [-3.9297, -11.1406, -7.639], [1.9549, -3.339, -2.4224], [-5.7761, -7.8025, -7.7876], [0.0323, -8.8488, 7.701], [-0.0056, -9.0021, -17.7454]]}}}, "along c": {"the hops in one period of r²SCAN's route, each in some orientation and sense": [3, 2], "limiting hop": {"r²SCAN": 3, "PBEsol": 3, "RPBE": 3}, "migration barrier, eV": {"r²SCAN": 5.44, "PBEsol": 5.21, "RPBE": 4.75, "spread": "0.68 eV, or 13% of their mean size"}, "activation energy, with its formation, eV": {"r²SCAN": 6.42, "PBEsol": 6.24, "RPBE": 5.57, "spread": "0.86 eV, or 14% of their mean size"}, "r²SCAN migration volume": 37.8, "rates": {"r²SCAN unstable mode, i THz": 5.4, "r²SCAN Vineyard prefactor from form 1, in the fixed cell, THz": 25.0, "prefactor with thermal expansion, as used, THz": 13000.0, "log10 of the passages over one such saddle each way, per second, over the number of defects in the lowest form": {"100 °C": {"r²SCAN": -57.3, "PBEsol": -54.2, "RPBE": -48.1, "spread": 9.2}, "300 °C": {"r²SCAN": -31.7, "PBEsol": -29.7, "RPBE": -25.7, "spread": 6.0}, "400 °C": {"r²SCAN": -24.6, "PBEsol": -22.9, "RPBE": -19.5, "spread": 5.1}}}, "log10 of the defect's own diffusion coefficient at 300 °C, in cm²/s": {"r²SCAN": -46.0, "PBEsol": -44.0, "RPBE": -40.0}, "limiting saddle, in r²SCAN": {"moving atoms": [{"element": "Ca", "off the straight line": 0.0, "neighbours": {"Si": "6 at 2.57"}}], "structure": {"elements, in order": "Si64Ca31", "positions": [[1.9345, -5.5845, -0.403], [1.9346, -5.5846, -9.7034], [1.9346, -14.5198, -4.7186], [-5.8037, -10.0523, -5.388], [-0.0083, -2.2533, -0.4026], [0.0209, -11.1715, 0.4027], [-0.0002, -11.167, -4.5821], [-0.0017, -11.168, -15.6307], [5.6586, -12.3699, -0.5204], [-1.7897, -7.7345, 0.5203], [-1.9345, -7.8183, -4.5801], [-1.9345, -7.8185, -15.6328], [-1.9472, -10.0353, -10.5092], [5.791, -5.6016, -9.7038], [-1.9327, -10.0532, 5.5242], [-1.9327, -10.0512, -5.5243], [3.8481, -8.9329, -0.4028], [3.8775, -8.9158, -9.7038], [-3.8673, -4.4688, -4.5822], [-3.8689, -13.4052, -5.5244], [-3.8608, -6.7209, -10.5091], [3.8482, -11.1716, 0.4027], [3.8692, -11.1668, -4.582], [-3.8673, -6.7004, -5.5243], [-5.8039, -12.5932, -0.3698], [1.9345, -7.8187, 0.4155], [1.9345, -7.8189, -4.5791], [1.9346, -7.8355, -15.6672], [1.9346, -9.8847, -10.6267], [-5.8037, -5.7521, -9.5862], [1.9346, -10.0522, 5.5262], [1.9345, -10.0522, -5.5263], [-0.2654, -13.2492, -10.4756], [-0.0003, -4.4675, 0.4156], [-0.0004, -4.4674, -4.5793], [-0.0149, -13.3944, -5.5607], [-0.0002, -6.7017, -10.5221], [-0.2654, -15.7909, -9.7371], [-0.0149, -6.7102, 5.5607], [-0.0004, -6.7017, -5.5273], [-1.7896, -12.3698, -0.5203], [-2.0796, -12.2022, -9.5861], [5.8037, -7.8183, -4.5801], [-1.9346, -3.3508, -5.5264], [-1.9219, -5.5675, -0.4027], [-1.9219, -5.6016, -9.7038], [-1.9365, -14.5209, -4.5822], [5.8018, -10.0511, -5.5242], [-3.6039, -8.781, -0.3694], [-3.8688, -8.9352, -9.6908], [3.8695, -4.4674, -4.5792], [3.884, -13.3942, -5.5607], [3.8694, -6.7016, -10.5221], [-3.6039, -11.323, 0.3691], [-3.8542, -11.1778, -4.5458], [3.8695, -6.7017, -5.5273], [1.9345, -12.2857, -0.4156], [1.9352, -11.979, -9.7367], [-5.8036, -7.8014, -4.5457], [1.9346, -3.3503, -5.5273], [0.0208, -8.9328, -0.4027], [-0.0083, -8.916, -9.7038], [-0.0017, -8.9364, -14.6886], [-0.0002, -8.9375, 4.582], [1.9345, -14.5198, -10.1065], [0.0402, -11.1882, -12.5511], [-0.0034, -11.2135, -7.6618], [-1.9322, -7.8172, -12.5421], [-1.9367, -7.8198, -7.6708], [-1.9716, -10.0773, -2.4446], [-1.9715, -10.0271, 2.4445], [-3.8656, -13.3587, -2.4447], [-3.9092, -4.4487, -7.6618], [-3.9092, -6.7203, -2.4448], [3.8728, -11.2131, -7.6616], [1.9346, -7.7454, -12.6166], [1.9346, -7.826, -7.6747], [1.9344, -10.0548, -2.4357], [1.9345, -10.0496, 2.4357], [0.0631, -13.4394, -2.5102], [-0.0066, -4.4639, -7.6748], [-0.0066, -6.7052, -2.4317], [0.0631, -6.665, 2.5102], [-1.9368, -3.3493, -2.4357], [5.806, -7.8196, -7.6708], [5.8406, -10.0774, -2.4445], [-1.8976, -14.4948, -7.6619], [3.8059, -13.4393, -2.5102], [3.8757, -4.4639, -7.6747], [3.8757, -6.7053, -2.4317], [-3.9323, -11.1327, -7.5962], [1.9345, -3.3431, -2.4318], [-5.8036, -7.8914, -7.5963], [-0.0037, -8.8912, 7.6616], [0.0401, -8.9165, -17.7681]]}}}}, "for reference, copper's vacancy, calculated alike": {"migration barrier, eV": {"r²SCAN": 0.81, "PBEsol": 0.82, "RPBE": 0.69}, "activation energy, with its formation, eV": {"r²SCAN": 1.96, "PBEsol": 2.07, "RPBE": 1.68}}, "doubts": ["Some of these results are doubtful; see the notes after them."], "notes_on_the_results": {"doubts": ["The potential's search left paths untried or unsettled that might be lower along c."]}, "run_times": ["r²SCAN relaxation of the crystal, and its stresses in each functional, in our DFT code (6 atoms): 189 s on 16 vCPUs (AMD EPYC).", "r²SCAN relaxation in our DFT code, 2 runs (95 to 96 atoms): 13 to 41 s each on 16 vCPUs (AMD EPYC).", "r²SCAN single point, with a search for lower electronic states, in our DFT code, 2 runs (95 to 96 atoms): 95 to 115 s each on 16 vCPUs (AMD EPYC).", "PBEsol single point, with a search for lower electronic states, in our DFT code, 2 runs (95 to 96 atoms): 64 to 67 s each on 16 vCPUs (AMD EPYC).", "RPBE single point, with a search for lower electronic states, in our DFT code, 2 runs (95 to 96 atoms): 70 to 92 s each on 16 vCPUs (AMD EPYC).", "r²SCAN vibrations in our DFT code, 5 runs (95 to 96 atoms): 14 to 194 s each on one H200.", "search for forms and paths on a learned potential (95 atoms): 7,947 s on 16 vCPUs (AMD EPYC).", "r²SCAN single points on proposed structures in our DFT code, 3 runs (95 atoms): 9 to 18 s each on one H200.", "r²SCAN climbing-image elastic band in our DFT code, 3 runs (95 atoms): 17 to 23 s each on one H200.", "r²SCAN single point, with a search for lower electronic states, in our DFT code, 3 runs (95 atoms): 11 to 16 s each on one H200.", "PBEsol single point, with a search for lower electronic states, in our DFT code, 3 runs (95 atoms): 14 to 21 s each on one H200.", "RPBE single point, with a search for lower electronic states, in our DFT code, 3 runs (95 atoms): 12 to 14 s each on one H200."]}